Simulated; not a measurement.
{"material": "P4₂/mnm MgF₂(110) on P4₂/nmc HfO₂(100)", "family": "junctions of semiconductors and insulators", "design": {"substrate": "HfO2 P4_2/nmc", "film": "MgF2", "fit": 1}, "method": "One abrupt interface between two stoichiometric slabs in vacuum, at 0 K, with the film strained to the substrate. Indices are on the axes of each space group's standard setting. Each crystal was relaxed beforehand in r²SCAN+rVV10 in VASP. The learned potential PET-MAD ranked its faces and endings, and with D3 chose the arrangement, and but for magnetic metals and some other magnets set the film's thinning and inner displacements and each slab's far face, which DFT holds as they are. r²SCAN+rVV10 in our DFT code (PAW, 480 eV, dipole correction) relaxed up to 6 Å on each side of the interface, and the same atoms of each slab alone, for up to three pairs of endings. The values are those of the pair with the highest work of separation less the cost of its two cuts, which is the potential's less what the bare slabs gain in DFT. Band edges are those of the unstrained bulk crystals in HSE06, plus any spin–orbit shift from r²SCAN in VASP, lined up by the atoms' potentials in each slab's middle, and followed to the interface along any field there.", "check_against_measurements": {"summary": "The valence offsets were compared with published measurements on 103 pairs, whatever face was measured, and the conduction offsets on 40, many of them derived from measured gaps. They were 0.91 and 0.93 eV off (root mean square). Half of the valence offsets were within 0.38 eV, but 19 missed by over 1 eV, and the worst by 3.9 eV. Sorted afterwards, those with a face that is said to be made neutral by a partly filled plane, or with a warning of a field, did no better than predicting no change, and those with a gap of over 6 eV were about 1.2 eV off. The work and the dipole are unchecked. About a fifth of the library was added after this comparison: most of its magnets, ordered alloys and semimetals, every crystal of over 24 atoms, and those with Pr, Nd or a noble gas.", "properties": {"valence offset": {"bar": "missed, with a mean error in a change of 0.92 eV, against a bar of 0.35 and 1.76 for predicting no change", "least_change_taken_as_resolved": "0.95 eV"}, "conduction offset": {"bar": "missed, with a mean error in a change of 0.70 eV, against a bar of 0.35 and 1.42 for predicting no change", "least_change_taken_as_resolved": "0.95 eV"}}}, "warnings": ["Nothing tests how far the two crystals would react in time, or whether this interface could be grown. Other faces, endings or oxygen contents can give very different values."], "caution": "Some of these results are doubtful; see the notes after them.", "substrate": {"formula": "HfO2", "space_group": "P4_2/nmc", "lattice_lengths_A": [3.564, 3.564, 5.152], "face": "(100)", "cells_in_the_ending": 1, "outer_planes_before_relaxing": "HfO₂, HfO₂ at 1.8 Å", "on_the_relaxed_bare_face": "each element's outermost atom lies at a depth of 0.0 Å for O and 0.3 Å for Hf", "hse06_gap_eV": 6.3, "r2scan_rvv10_gap_without_spin_orbit_coupling_eV": 5.16, "spin_orbit_coupling_included": true, "bare_ionisation_energy_eV": 7.18, "bare_electron_affinity_eV": 0.88}, "film": {"formula": "MgF2", "space_group": "P4_2/mnm", "lattice_lengths_A": [4.586, 4.586, 3.027], "face": "(110)", "cells_in_the_ending": 1, "outer_planes_before_relaxing": "F, Mg₂F₂ at 1.3 Å, F at 2.6 Å", "on_the_relaxed_bare_face": "each element's outermost atom lies at a depth of 0.0 Å for F and 1.2 Å for Mg", "note": "The lattice lengths are the unstrained crystal's, and the bare levels the strained film's.", "hse06_gap_eV": 9.63, "r2scan_rvv10_gap_without_spin_orbit_coupling_eV": 8.14, "spin_orbit_coupling_included": false, "bare_ionisation_energy_eV": 11.66, "bare_electron_affinity_eV": 2.03}, "fit": "3 cells of MgF₂(110) on 3 of HfO₂(100), with [1-10] along [011], in 55.1 Å² and 207 atoms; the film is strained by −2.3% and −4.3% in the plane and +1.3% along its normal", "values": {"valence_offset_eV": -2.95, "conduction_offset_eV": 0.38, "work_of_separation_J_per_m2": 0.88, "shortest_distance_across_A": 2.06, "interface_dipole_eV": 1.52, "alignment": "straddling (type I), with the lower conduction edge in HfO₂ and the higher valence edge in HfO₂"}, "standard_errors": {}, "definitions": {"valence_offset_eV": "The film's valence edge less the substrate's.", "conduction_offset_eV": "The film's conduction edge less the substrate's.", "work_of_separation_J_per_m2": "The energy to part the interface into two relaxed slabs, with the film still strained.", "shortest_distance_across_A": "The shortest distance between an atom of the substrate and one of the film.", "interface_dipole_eV": "How far joining raises the film's levels against the substrate's, from where a common vacuum level puts them."}, "search": ["the learned potential PET-MAD, with D3's dispersion, relaxed 32 placings, and has a work of separation of 0.93 J/m² for this one", "HfO₂ ends, before relaxing and in one cell of its face, in HfO₂, HfO₂ at 1.8 Å", "MgF₂ ends, before relaxing and in one cell of its face, in F, Mg₂F₂ at 1.3 Å, F at 2.6 Å"], "other_endings": [], "bonding": "shortest distance across 2.06 Å (Mg–O, the film's atom first); contacts within 1.17 times their covalent radii and 0.7 Å of both atoms' shortest: Mg–O 3.6 per nm² at 2.06–2.07 Å, F–Hf 3.6 per nm² at 2.11–2.24 Å", "structure": {"cell_A": [[3.564, 5.152, 0.0], [-7.128, 5.152, 0.0], [0.0, 0.0, 53.76]], "symbols": "Hf O O Hf O O Hf O O Hf O O Hf O O Hf O O Hf O O Hf O O Hf O O Hf O O Hf O O Hf O O Hf O O Hf O O Hf O O Hf O O Hf O O Hf O O Hf O O Hf O O Hf O O Hf O O Hf O O Hf O O Hf O O Hf O O Hf O O Hf O O Hf O O Hf O O Hf O O Hf O O Hf O O F Mg Mg F F F F Mg Mg F F F F Mg Mg F F F F Mg Mg F F F F Mg Mg F F F F Mg Mg F F F F Mg Mg F F F F Mg Mg F F F F Mg Mg F F F F Mg Mg F F F F Mg Mg F F F F Mg Mg F F F F Mg Mg F F F F Mg Mg F F F F Mg Mg F F F F Mg Mg F F F F Mg Mg F F F F Mg Mg F F F", "substrate_atoms": 99, "positions_from_the_learned_potential_A": [[-3.56, 7.2, 7.65], [-1.78, 6.06, 7.31], [-1.78, 8.49, 7.38], [-1.78, 4.68, 8.92], [-3.56, 5.85, 9.17], [-3.57, 8.47, 9.21], [-3.56, 7.67, 11.15], [-1.78, 6.72, 11.14], [-5.35, 4.14, 10.98], [-1.78, 5.15, 12.82], [-3.56, 6.19, 12.82], [-3.56, 8.77, 12.82], [-3.56, 7.73, 14.6], [-1.78, 6.69, 14.6], [-5.35, 4.11, 14.6], [-1.78, 5.15, 16.38], [-3.56, 6.19, 16.38], [-3.56, 8.77, 16.38], [-3.56, 7.73, 18.17], [-1.78, 6.69, 18.17], [-5.35, 4.11, 18.17], [-1.78, 5.15, 19.95], [-3.56, 6.19, 19.95], [-3.56, 8.77, 19.95], [-3.54, 7.65, 21.63], [-1.77, 6.78, 21.52], [-5.26, 4.13, 21.79], [-1.74, 4.75, 23.88], [-3.45, 6.07, 23.54], [-3.74, 8.66, 23.39], [-3.62, 7.54, 25.04], [-1.92, 6.26, 25.64], [-1.82, 8.69, 25.0], [-0.0, 2.05, 7.65], [-5.35, 6.06, 7.31], [1.78, 3.34, 7.38], [-5.35, 4.68, 8.92], [0.0, 0.69, 9.17], [-0.0, 3.31, 9.21], [0.0, 2.52, 11.15], [-5.35, 6.72, 11.14], [1.78, 4.14, 10.98], [-5.35, 5.15, 12.82], [0.0, 1.04, 12.82], [0.0, 3.61, 12.82], [0.0, 2.58, 14.6], [-5.35, 6.69, 14.6], [1.78, 4.11, 14.6], [-5.35, 5.15, 16.38], [0.0, 1.04, 16.38], [0.0, 3.61, 16.38], [0.0, 2.58, 18.17], [-5.35, 6.69, 18.17], [1.78, 4.11, 18.17], [-5.35, 5.15, 19.95], [0.0, 1.04, 19.95], [0.0, 3.61, 19.95], [-0.0, 2.58, 21.67], [-5.35, 6.69, 21.74], [1.65, 4.17, 21.73], [-5.29, 5.02, 23.65], [0.03, 0.84, 23.65], [-0.01, 3.43, 23.56], [0.03, 2.22, 25.24], [-5.25, 6.32, 25.39], [1.83, 3.67, 25.38], [-0.0, 7.2, 7.65], [1.78, 6.06, 7.31], [-1.78, 3.34, 7.38], [1.78, 4.68, 8.92], [0.0, 5.85, 9.17], [-3.57, 3.31, 9.21], [0.0, 7.67, 11.15], [-1.78, 1.57, 11.14], [-1.78, 4.14, 10.98], [1.78, 5.15, 12.82], [-0.0, 6.19, 12.82], [-3.56, 3.61, 12.82], [-3.56, 2.58, 14.6], [-1.78, 1.54, 14.6], [-1.78, 4.11, 14.6], [1.78, 5.15, 16.38], [-0.0, 6.19, 16.38], [-3.56, 3.61, 16.38], [-3.56, 2.58, 18.17], [-1.78, 1.54, 18.17], [-1.78, 4.11, 18.17], [1.78, 5.15, 19.95], [-0.0, 6.19, 19.95], [-3.56, 3.61, 19.95], [0.02, 7.71, 21.67], [-1.77, 1.55, 21.76], [-1.76, 4.17, 21.78], [1.74, 4.93, 23.71], [-0.2, 6.03, 23.53], [-3.36, 3.45, 23.61], [-0.21, 7.35, 25.13], [1.66, 6.51, 25.1], [-1.27, 3.84, 25.69], [0.92, 3.52, 46.45], [-0.87, 0.93, 44.95], [-0.28, 4.36, 45.26], [0.81, 5.96, 45.18], [-1.37, 2.76, 45.22], [0.9, 3.49, 43.82], [-0.87, 0.94, 43.05], [0.91, 3.51, 41.84], [-2.06, 1.79, 41.73], [-1.0, 3.35, 41.79], [0.45, 5.38, 41.8], [-0.87, 0.93, 40.46], [0.91, 3.51, 39.79], [-0.87, 0.93, 38.49], [-0.28, 4.37, 38.48], [0.78, 5.93, 38.49], [-1.34, 2.8, 38.48], [0.91, 3.51, 37.18], [-0.87, 0.93, 36.51], [0.91, 3.51, 35.2], [-2.06, 1.79, 35.2], [-1.0, 3.35, 35.2], [0.44, 5.38, 35.2], [-0.87, 0.93, 33.89], [0.91, 3.51, 33.22], [-0.88, 0.92, 31.89], [-0.31, 4.39, 31.9], [0.79, 5.93, 31.91], [-1.33, 2.79, 31.84], [0.94, 3.55, 30.62], [-0.97, 0.87, 29.8], [0.86, 3.57, 28.74], [-2.06, 1.79, 28.45], [-1.05, 3.45, 28.46], [0.47, 5.33, 27.97], [-0.5, 1.31, 27.21], [-1.46, 5.24, 46.45], [-3.25, 2.65, 44.95], [-2.65, 6.08, 45.26], [-1.57, 7.68, 45.18], [-3.74, 4.48, 45.22], [-1.47, 5.21, 43.82], [-3.24, 2.65, 43.05], [-1.47, 5.22, 41.84], [-4.43, 3.51, 41.73], [-3.38, 5.07, 41.79], [-1.93, 7.1, 41.8], [-3.25, 2.65, 40.46], [-1.47, 5.22, 39.79], [-3.25, 2.65, 38.49], [-2.65, 6.08, 38.48], [-1.59, 7.65, 38.49], [-3.71, 4.52, 38.48], [-1.47, 5.22, 37.18], [-3.25, 2.65, 36.51], [-1.47, 5.22, 35.2], [-4.44, 3.51, 35.2], [-3.38, 5.07, 35.2], [-1.93, 7.09, 35.2], [-3.25, 2.65, 33.89], [-1.47, 5.22, 33.22], [-3.24, 2.65, 31.86], [-2.61, 6.07, 31.91], [-1.59, 7.66, 31.91], [-3.71, 4.52, 31.88], [-1.46, 5.24, 30.62], [-3.26, 2.59, 29.81], [-1.55, 5.06, 27.3], [-4.5, 3.46, 28.56], [-3.39, 5.04, 28.16], [-1.91, 6.93, 28.36], [-3.34, 2.62, 27.15], [-3.83, 6.95, 46.45], [-5.62, 4.36, 44.95], [-5.03, 7.8, 45.26], [-3.94, 9.4, 45.18], [-6.12, 6.2, 45.22], [-3.85, 6.93, 43.82], [-5.62, 4.37, 43.05], [-3.84, 6.94, 41.84], [-6.81, 5.22, 41.73], [-5.75, 6.79, 41.79], [-4.31, 8.82, 41.8], [-5.62, 4.36, 40.46], [-3.84, 6.94, 39.79], [-5.62, 4.37, 38.49], [-5.03, 7.8, 38.48], [-3.97, 9.36, 38.49], [-6.09, 6.24, 38.48], [-3.84, 6.94, 37.18], [-5.62, 4.36, 36.51], [-3.84, 6.94, 35.2], [-6.81, 5.22, 35.2], [-5.75, 6.79, 35.2], [-4.31, 8.81, 35.2], [-5.62, 4.36, 33.89], [-3.84, 6.94, 33.22], [-5.62, 4.37, 31.92], [-5.03, 7.81, 31.96], [-3.96, 9.37, 31.89], [-6.1, 6.25, 31.83], [-3.81, 6.97, 30.65], [-5.62, 4.34, 29.92], [-3.76, 6.85, 28.78], [-6.79, 5.22, 28.55], [-5.69, 6.81, 28.68], [-4.35, 8.77, 28.46], [-5.75, 4.23, 27.37]], "relaxed_positions_A": [[-3.56, 7.2, 7.65], [-1.78, 6.06, 7.31], [-1.78, 8.49, 7.38], [-1.78, 4.68, 8.92], [-3.56, 5.85, 9.17], [-3.57, 8.47, 9.21], [-3.56, 7.67, 11.15], [-1.78, 6.72, 11.14], [-5.35, 4.14, 10.98], [-1.78, 5.15, 12.82], [-3.56, 6.19, 12.82], [-3.56, 8.77, 12.82], [-3.56, 7.73, 14.6], [-1.78, 6.69, 14.6], [-5.35, 4.11, 14.6], [-1.78, 5.15, 16.38], [-3.56, 6.19, 16.38], [-3.56, 8.77, 16.38], [-3.56, 7.73, 18.17], [-1.78, 6.69, 18.17], [-5.35, 4.11, 18.17], [-1.78, 5.15, 19.95], [-3.56, 6.19, 19.95], [-3.56, 8.77, 19.95], [-3.54, 7.65, 21.64], [-1.77, 6.77, 21.52], [-5.28, 4.12, 21.79], [-1.74, 4.76, 23.87], [-3.43, 6.08, 23.54], [-3.78, 8.65, 23.4], [-3.62, 7.56, 25.04], [-1.9, 6.27, 25.66], [-1.82, 8.69, 24.97], [-0.0, 2.05, 7.65], [-5.35, 6.06, 7.31], [1.78, 3.34, 7.38], [-5.35, 4.68, 8.92], [0.0, 0.69, 9.17], [-0.0, 3.31, 9.21], [0.0, 2.52, 11.15], [-5.35, 6.72, 11.14], [1.78, 4.14, 10.98], [-5.35, 5.15, 12.82], [0.0, 1.04, 12.82], [0.0, 3.61, 12.82], [0.0, 2.58, 14.6], [-5.35, 6.69, 14.6], [1.78, 4.11, 14.6], [-5.35, 5.15, 16.38], [0.0, 1.04, 16.38], [0.0, 3.61, 16.38], [0.0, 2.58, 18.17], [-5.35, 6.69, 18.17], [1.78, 4.11, 18.17], [-5.35, 5.15, 19.95], [0.0, 1.04, 19.95], [0.0, 3.61, 19.95], [-0.0, 2.58, 21.67], [-5.35, 6.68, 21.75], [1.64, 4.16, 21.73], [-5.27, 5.04, 23.63], [0.03, 0.83, 23.63], [-0.0, 3.43, 23.57], [0.02, 2.2, 25.22], [-5.26, 6.32, 25.37], [1.84, 3.68, 25.41], [-0.0, 7.2, 7.65], [1.78, 6.06, 7.31], [-1.78, 3.34, 7.38], [1.78, 4.68, 8.92], [0.0, 5.85, 9.17], [-3.57, 3.31, 9.21], [0.0, 7.67, 11.15], [-1.78, 1.57, 11.14], [-1.78, 4.14, 10.98], [1.78, 5.15, 12.82], [0.0, 6.19, 12.82], [-3.56, 3.61, 12.82], [-3.56, 2.58, 14.6], [-1.78, 1.54, 14.6], [-1.78, 4.11, 14.6], [1.78, 5.15, 16.38], [0.0, 6.19, 16.38], [-3.56, 3.61, 16.38], [-3.56, 2.58, 18.17], [-1.78, 1.54, 18.17], [-1.78, 4.11, 18.17], [1.78, 5.15, 19.95], [0.0, 6.19, 19.95], [-3.56, 3.61, 19.95], [0.02, 7.7, 21.67], [-1.77, 1.55, 21.76], [-1.74, 4.16, 21.78], [1.74, 4.91, 23.71], [-0.2, 6.04, 23.52], [-3.35, 3.46, 23.6], [-0.2, 7.36, 25.12], [1.66, 6.49, 25.09], [-1.3, 3.82, 25.68], [0.92, 3.52, 46.45], [-0.87, 0.93, 44.96], [-0.28, 4.36, 45.27], [0.81, 5.96, 45.18], [-1.37, 2.76, 45.23], [0.9, 3.49, 43.83], [-0.87, 0.93, 43.06], [0.91, 3.5, 41.84], [-2.06, 1.79, 41.74], [-1.0, 3.35, 41.8], [0.44, 5.38, 41.81], [-0.88, 0.93, 40.47], [0.91, 3.5, 39.8], [-0.87, 0.93, 38.49], [-0.28, 4.36, 38.49], [0.78, 5.93, 38.49], [-1.34, 2.8, 38.49], [0.91, 3.5, 37.18], [-0.87, 0.93, 36.52], [0.91, 3.5, 35.21], [-2.06, 1.79, 35.21], [-1.0, 3.35, 35.21], [0.44, 5.37, 35.21], [-0.88, 0.93, 33.9], [0.91, 3.5, 33.23], [-0.89, 0.92, 31.88], [-0.31, 4.38, 31.9], [0.78, 5.93, 31.92], [-1.33, 2.78, 31.86], [0.92, 3.54, 30.62], [-0.97, 0.87, 29.8], [0.84, 3.55, 28.72], [-2.07, 1.78, 28.44], [-1.06, 3.45, 28.46], [0.48, 5.31, 27.97], [-0.5, 1.31, 27.21], [-1.46, 5.23, 46.45], [-3.25, 2.64, 44.96], [-2.66, 6.08, 45.27], [-1.57, 7.68, 45.18], [-3.74, 4.48, 45.23], [-1.48, 5.21, 43.83], [-3.25, 2.65, 43.06], [-1.47, 5.22, 41.84], [-4.44, 3.5, 41.74], [-3.38, 5.07, 41.8], [-1.93, 7.1, 41.81], [-3.25, 2.64, 40.47], [-1.47, 5.22, 39.8], [-3.25, 2.65, 38.49], [-2.66, 6.08, 38.49], [-1.6, 7.64, 38.49], [-3.72, 4.52, 38.49], [-1.47, 5.22, 37.18], [-3.25, 2.64, 36.52], [-1.47, 5.22, 35.21], [-4.44, 3.5, 35.21], [-3.38, 5.07, 35.21], [-1.93, 7.09, 35.21], [-3.25, 2.64, 33.9], [-1.47, 5.22, 33.23], [-3.25, 2.64, 31.85], [-2.62, 6.06, 31.92], [-1.59, 7.66, 31.92], [-3.72, 4.52, 31.89], [-1.47, 5.24, 30.63], [-3.26, 2.59, 29.81], [-1.56, 5.06, 27.29], [-4.51, 3.45, 28.55], [-3.41, 5.04, 28.14], [-1.91, 6.91, 28.38], [-3.35, 2.61, 27.14], [-3.83, 6.95, 46.45], [-5.63, 4.36, 44.96], [-5.03, 7.8, 45.27], [-3.95, 9.39, 45.18], [-6.12, 6.19, 45.23], [-3.85, 6.93, 43.83], [-5.62, 4.37, 43.06], [-3.84, 6.94, 41.84], [-6.81, 5.22, 41.74], [-5.76, 6.78, 41.8], [-4.31, 8.81, 41.81], [-5.63, 4.36, 40.47], [-3.85, 6.94, 39.8], [-5.63, 4.36, 38.49], [-5.03, 7.8, 38.49], [-3.97, 9.36, 38.49], [-6.09, 6.23, 38.49], [-3.85, 6.94, 37.18], [-5.63, 4.36, 36.52], [-3.84, 6.94, 35.21], [-6.81, 5.22, 35.21], [-5.76, 6.79, 35.21], [-4.31, 8.81, 35.21], [-5.63, 4.36, 33.9], [-3.85, 6.94, 33.23], [-5.62, 4.37, 31.92], [-5.04, 7.8, 31.96], [-3.97, 9.36, 31.89], [-6.11, 6.24, 31.84], [-3.82, 6.95, 30.66], [-5.61, 4.34, 29.92], [-3.76, 6.84, 28.79], [-6.8, 5.21, 28.53], [-5.69, 6.79, 28.68], [-4.36, 8.76, 28.51], [-5.8, 4.16, 27.36]], "largest_force_eV_per_A": 0.017}, "notes_on_the_results": {"warnings": ["In the slab of MgF₂, the elements' potentials have shifted from the bulk's by amounts that differ by 0.29 eV, and their mean places its edges.", "The joined cell has rearranged, moving an atom of Mg in MgF₂ by 1.4 Å, and another search could end elsewhere."]}, "run_times": ["structure search with the learned potential PET-MAD and D3 (207 atoms): 611 s on 16 vCPUs (AMD EPYC).", "r²SCAN+rVV10 potentials and edges of a bulk crystal in our DFT code, 2 runs (6 atoms): 3 to 4 s each on 16 vCPUs (AMD EPYC).", "HSE06 band edges of a bulk crystal in our DFT code, 2 runs (6 atoms): 5 to 7 s each on 16 vCPUs (AMD EPYC, Intel Xeon).", "r²SCAN+rVV10 relaxation of a slab in our DFT code, 3 runs (99 to 207 atoms): 73 to 737 s each on 16 vCPUs (AMD EPYC).", "r²SCAN+rVV10 single point of a slab in our DFT code, 3 runs (99 to 207 atoms): 96 to 398 s each on 16 vCPUs (AMD EPYC, Intel Xeon)."]}